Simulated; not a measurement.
{"subject": "Diffusion of Ti in place of Si, with one Si vacancy, along the (114)[1-10] symmetric tilt boundary of WSi2 (C11b)", "series": ["Vacancies, alone or with a guest, diffusing along the (114)[1-10] symmetric tilt boundary of WSi2 (C11b), in which the moving element changes", "Diffusion of Ti in place of Si, with one Si vacancy, along grain boundaries of WSi2 (C11b), in which the boundary changes"], "method": "Plane-wave PAW r²SCAN, at a cutoff of 360 eV, with no spin–orbit coupling, zero-point energy, tunnelling or entropy. The periodic cell has 144 sites and one defect, 9.1 Å from its images. Its size is fixed, as are the atoms at its second boundary, 12.0 Å away. The perfect crystal's cell has 81 sites, and meshes that are about as dense. The perfect crystal's lowest form was also relaxed in r²SCAN in a cell of 432 sites. That changes its lowest energy by -0.50 eV in r²SCAN, -0.43 eV in PBEsol and -0.42 eV in RPBE, and the segregation energies count from there. The perfect crystal's barriers are still the smaller cell's. A learned potential proposed the defect's forms and the hops between them, some of several atoms at once, within about 4.5 Å of the boundary. An optimiser of ours then relaxed on r²SCAN's forces the forms that might be lowest, and the forms and saddles of the lowest routes, aiming at 0.03 eV/Å, on 4 k-points and with a Gaussian smearing of 0.25 eV. Those runs had no spin. It passed by those of the host's hops that the potential, corrected by the case's DFT results, put about 0.3 eV or more under their route's top. Hops in which atoms pass from site to site in a ring round the cell, or that take an antisite about half its width from the rest of the defect, were left out. Each relaxed hop was traced from end to end, in steps that move no atom by more than about 1 Å, so a short one may have no points but its ends and its top. No frequencies were calculated. Each energy is a single point on 29 k-points, with a search for lower electronic states, extrapolated from a smearing of 0.15 eV. There the program solves a few k-points and interpolates to the rest, and the search's trials take a coarser mesh. The other methods are such single points on r²SCAN's deciding structures, on 29 k-points, scaled to their own volume of WSi2: PBEsol (330 eV, lengths × 0.9988) and RPBE (330 eV, lengths × 1.011). Lengths, charges and moments are r²SCAN's. A route is a chain of hops that carries Ti on without end, at least partly along the named direction, and its migration barrier is its highest point over that defect's lowest form. A guest and its vacancy or extra atom travel together, within about half the cell's width, so routes on which they part are left out. Of the host's atoms only Si was sent from site to site, so forms and routes with antisites weren't sought, though any that turned up count. They could raise or lower the barrier. Each migration barrier counts from the lowest state in its own cell, so where the boundary binds the mover it can have a higher one than the crystal and still carry more.", "known_errors": "In random cases without a gap, a second search, twice as hard and on another potential, changed the easiest direction's value by 0.03 eV on average (2% of the mean value), and by over 0.1 eV in 4 of 32, and the other direction's by 0.02 eV on average (1% of the mean value), and by over 0.1 eV in 3 of 32. In tests, mostly of metals' grain boundaries, a new search in a cell of about twice the area changed the easiest direction's value by 0.15 eV on average (8% of the mean value), and by over 0.1 eV in 7 of 12, and the other direction's by 0.13 eV on average (6% of the mean value), and by over 0.1 eV in 3 of 11. One ordered boundary or interface at 0 K isn't a real one, which is more disordered and has many routes. In MoSi2 and WSi2 a defect's energy can converge slowly with the cell's size. So a weak binding's sign may differ at a lower coverage. ", "lab_check": "Too few measurements could be compared to pass or fail our migration barriers in conducting compounds. The mean error of r²SCAN was 1.56 eV for 3 loosely measured activation energies of guests in films of TiN (205% of their size, with all of ours too high). Such measurements disagree widely, and a film may have open gaps between its grains.", "clean_boundary": {"method": "r²SCAN", "crystal": "C11b", "disorientation_deg": 81.48, "energy_J_m2": 2.038, "excess_volume_A": 0.17, "work_of_separation_J_m2": 3.56, "roomiest_hole_radius_A": 2.04, "roomiest_hole_radius_in_the_bulk_A": 1.74, "repeat_in_coincidence_cells": 1, "found_by": "A search of 1,028 trials on interatomic potentials, ranked by the learned PET-MAD, varied the grains' slide, the boundary's number of atoms and its repeat, at the crystal's composition. r²SCAN relaxed the lowest candidates, and this is the lowest of those that ended soundly, or the simplest that ties with it. Another form lies within 3% of its energy."}, "in_the_perfect_crystal": [{"defect": "Ti in place of Si, with one Si vacancy", "searched": {"PET-MAD": {"starts": 42, "forms": 11, "paths": 26}, "r²SCAN": {"forms": 2, "paths": 2}}, "forms": [{"form": "A", "Ti": {"neighbours_A": {"W": [2.48, 2.56, 2.84, 2.84], "Si": [2.58, 2.58, 2.72, 2.72, 2.85, 3.0]}, "next_atom_beyond_those_A": 3.3, "Voronoi_volume_A3": 16.2, "from_the_nearest_Si_site_A": 0.69, "Bader_charge_e": 1.31}, "emptiest_Si_site_before_it_was_emptied": {"neighbours_A": {"Si": [2.58, 2.63, 2.63, 2.63, 2.63, 3.21, 3.21, 3.21, 3.21], "W": [2.61, 2.61, 2.61, 2.61, 2.61]}, "next_atom_beyond_those_A": 4.12, "Voronoi_volume_A3": 13.4}, "nearest_atom_to_that_site_now_A": 1.94, "Ti_to_that_A": 1.94, "over_the_lowest_form_eV": {"r²SCAN": 0.0}}, {"form": "B", "Ti": {"neighbours_A": {"Si": [2.6, 2.61, 2.61, 2.66, 2.66, 3.18, 3.18, 3.28], "W": [2.63, 2.66, 2.66, 2.68, 2.68]}, "next_atom_beyond_those_A": 4.04, "Voronoi_volume_A3": 14.0, "from_the_nearest_Si_site_A": 0.04, "Bader_charge_e": 1.29}, "emptiest_Si_site_before_it_was_emptied": {"neighbours_A": {"Si": [2.58, 2.63, 2.63, 2.63, 2.63, 3.21, 3.21, 3.21, 3.21], "W": [2.61, 2.61, 2.61, 2.61, 2.61]}, "next_atom_beyond_those_A": 4.12, "Voronoi_volume_A3": 13.4}, "nearest_atom_to_that_site_now_A": 2.46, "Ti_to_that_A": 3.18, "over_the_lowest_form_eV": {"r²SCAN": 0.89}}], "main_hops": [{"hop": 1, "between_forms": ["A", "A"], "atoms_that_move_A": [["Ti", 1.27]], "Ti_at_the_top": {"neighbours_A": {"W": [2.47, 2.47], "Si": [2.6, 2.6, 2.6, 2.6]}, "next_atom_beyond_those_A": 3.19, "Voronoi_volume_A3": 16.7, "Bader_charge_e": 1.31}, "top_over_its_two_ends_eV": {"r²SCAN": [0.18, 0.18]}, "top_over_the_lowest_form_eV": {"r²SCAN": 0.18}}, {"hop": 2, "between_forms": ["A", "B"], "atoms_that_move_A": [["Si", 2.36]], "Si_at_the_top": {"neighbours_A": {"W": [2.37, 2.44, 2.84], "Si": [2.43, 2.5, 2.82], "Ti": [2.67]}, "next_atom_beyond_those_A": 3.15, "Voronoi_volume_A3": 16.3, "Bader_charge_e": -0.04}, "top_over_its_two_ends_eV": {"r²SCAN": [1.25, 0.36]}, "top_over_the_lowest_form_eV": {"r²SCAN": 1.25}}], "lowest_route_in_any_direction": {"hops_in_a_repeat": 10, "repeat_A": 4.54, "highest_hop": 2, "migration_barrier_eV": {"r²SCAN": 1.25, "PBEsol": 1.24, "RPBE": 1.17}}}], "at_the_boundary": [{"defect": "Ti in place of Si, with one Si vacancy", "searched": {"PET-MAD": {"starts": 292, "forms": 302, "paths": 516}, "r²SCAN": {"forms": 32, "paths": 15, "further_tops_looked_at": 18}}, "forms": [{"form": "A", "Ti": {"height_A": 0.54, "neighbours_A": {"W": [2.65, 2.8, 2.81, 3.08, 3.11, 3.13, 3.14], "Si": [2.74, 2.77, 3.01, 3.05, 3.11, 3.13, 3.31, 3.33]}, "next_atom_beyond_those_A": 3.53, "Voronoi_volume_A3": 17.5, "from_the_nearest_Si_site_A": 0.78, "Bader_charge_e": 1.33}, "emptiest_Si_site_before_it_was_emptied": {"height_A": 0.21, "neighbours_A": {"Si": [2.33, 2.33, 2.53, 2.56, 2.79, 3.0], "W": [2.45, 2.55, 2.67, 2.94]}, "next_atom_beyond_those_A": 3.39, "Voronoi_volume_A3": 13.5}, "nearest_atom_to_that_site_now_A": 1.64, "Ti_to_that_A": 1.64, "host_atoms_well_off_their_sites": 2, "over_the_lowest_form_eV": {"r²SCAN": 0.0}}, {"form": "B", "Ti": {"height_A": 0.29, "neighbours_A": {"Si": [2.3, 2.46, 2.47, 2.56, 2.59], "W": [2.58, 2.71, 2.81, 2.97]}, "next_atom_beyond_those_A": 3.36, "Voronoi_volume_A3": 14.5, "from_the_nearest_Si_site_A": 0.27, "Bader_charge_e": 1.13}, "emptiest_Si_site_before_it_was_emptied": {"height_A": 0.21, "neighbours_A": {"Si": [2.33, 2.33, 2.53, 2.56, 2.79, 3.0], "W": [2.45, 2.55, 2.67, 2.94]}, "next_atom_beyond_those_A": 3.39, "Voronoi_volume_A3": 13.5}, "nearest_atom_to_that_site_now_A": 1.51, "Ti_to_that_A": 4.8, "host_atoms_well_off_their_sites": 1, "over_the_lowest_form_eV": {"r²SCAN": 1.32}}, {"form": "C", "Ti": {"height_A": 0.69, "neighbours_A": {"Si": [2.31, 2.45, 2.46, 2.49, 2.62], "W": [2.61, 2.63, 2.68]}, "next_atom_beyond_those_A": 3.1, "Voronoi_volume_A3": 14.1, "from_the_nearest_Si_site_A": 1.46, "Bader_charge_e": 1.13}, "emptiest_Si_site_before_it_was_emptied": {"height_A": 0.21, "neighbours_A": {"Si": [2.33, 2.33, 2.53, 2.56, 2.79, 3.0], "W": [2.45, 2.55, 2.67, 2.94]}, "next_atom_beyond_those_A": 3.39, "Voronoi_volume_A3": 13.5}, "nearest_atom_to_that_site_now_A": 1.84, "Ti_to_that_A": 1.84, "host_atoms_well_off_their_sites": 1, "over_the_lowest_form_eV": {"r²SCAN": 1.37}}, {"form": "D", "Ti": {"height_A": 1.97, "neighbours_A": {"W": [2.61, 2.61, 2.66, 2.67, 2.76], "Si": [2.64, 2.66, 2.67, 2.67, 2.69, 2.86, 3.13, 3.22, 3.31]}, "next_atom_beyond_those_A": 4.02, "Voronoi_volume_A3": 13.9, "from_the_nearest_Si_site_A": 0.12, "Bader_charge_e": 1.31}, "emptiest_Si_site_before_it_was_emptied": {"height_A": 0.21, "neighbours_A": {"Si": [2.33, 2.33, 2.53, 2.56, 2.79, 3.0], "W": [2.45, 2.55, 2.67, 2.94]}, "next_atom_beyond_those_A": 3.39, "Voronoi_volume_A3": 13.5}, "nearest_atom_to_that_site_now_A": 1.49, "Ti_to_that_A": 3.51, "host_atoms_well_off_their_sites": 1, "over_the_lowest_form_eV": {"r²SCAN": 2.1}}, {"form": "E", "Ti": {"height_A": 1.81, "neighbours_A": {"W": [2.57, 2.62, 2.65, 2.81, 2.84], "Si": [2.64, 2.67, 2.67, 2.75, 2.82, 3.12, 3.24, 3.27, 3.3]}, "next_atom_beyond_those_A": 3.78, "Voronoi_volume_A3": 15.0, "from_the_nearest_Si_site_A": 0.14, "Bader_charge_e": 1.3}, "emptiest_Si_site_before_it_was_emptied": {"height_A": 1.59, "neighbours_A": {"Si": [2.33, 2.38, 2.54, 2.66, 2.94], "W": [2.55, 2.56, 2.59, 2.62, 2.71]}, "next_atom_beyond_those_A": 3.19, "Voronoi_volume_A3": 13.1}, "nearest_atom_to_that_site_now_A": 1.96, "Ti_to_that_A": 3.91, "over_the_lowest_form_eV": {"r²SCAN": 2.86}}, {"form": "F", "Ti": {"height_A": 0.21, "neighbours_A": {"Si": [2.3, 2.46, 2.55, 2.63, 2.63], "W": [2.58, 2.73, 2.8, 2.87]}, "next_atom_beyond_those_A": 3.21, "Voronoi_volume_A3": 14.6, "from_the_nearest_Si_site_A": 0.31, "Bader_charge_e": 1.17}, "emptiest_Si_site_before_it_was_emptied": {"height_A": 1.88, "neighbours_A": {"W": [2.49, 2.59, 2.6, 2.73, 2.76], "Si": [2.66, 2.69, 2.7, 2.71, 2.79]}, "next_atom_beyond_those_A": 3.21, "Voronoi_volume_A3": 14.5}, "nearest_atom_to_that_site_now_A": 2.28, "Ti_to_that_A": 3.3, "over_the_lowest_form_eV": {"r²SCAN": 3.13}}, {"form": "G", "Ti": {"height_A": 1.86, "neighbours_A": {"W": [2.59, 2.64, 2.64, 2.8, 2.9], "Si": [2.63, 2.65, 2.68, 2.69, 2.77]}, "next_atom_beyond_those_A": 3.23, "Voronoi_volume_A3": 15.0, "from_the_nearest_Si_site_A": 0.13, "Bader_charge_e": 1.27}, "emptiest_Si_site_before_it_was_emptied": {"height_A": 3.49, "neighbours_A": {"Si": [2.54, 2.57, 2.6, 2.62, 2.63, 3.2, 3.21, 3.22, 3.26], "W": [2.58, 2.6, 2.6, 2.64, 2.64]}, "next_atom_beyond_those_A": 3.96, "Voronoi_volume_A3": 13.3}, "nearest_atom_to_that_site_now_A": 2.32, "Ti_to_that_A": 3.1, "over_the_lowest_form_eV": {"r²SCAN": 4.19}}], "main_hops": [{"hop": 1, "between_forms": ["C", "B"], "atoms_that_move_A": [["Ti", 2.08]], "Ti_at_the_top": {"height_A": 0.52, "neighbours_A": {"Si": [2.39, 2.39, 2.74, 2.81, 2.83, 2.87], "W": [2.49, 2.56, 2.62]}, "next_atom_beyond_those_A": 3.02, "Voronoi_volume_A3": 14.2, "Bader_charge_e": 1.13}, "top_over_its_two_ends_eV": {"r²SCAN": [1.05, 1.1]}, "top_over_the_lowest_form_eV": {"r²SCAN": 2.42}}, {"hop": 2, "between_forms": ["one that isn't listed", "G"], "atoms_that_move_A": [["Si", 2.24]], "Si_at_the_top": {"height_A": 3.21, "neighbours_A": {"W": [2.39, 2.44, 2.76], "Si": [2.51, 2.53, 2.83, 2.91], "Ti": [2.72]}, "next_atom_beyond_those_A": 3.09, "Voronoi_volume_A3": 16.1, "Bader_charge_e": -0.01}, "top_over_the_lowest_form_eV": {"r²SCAN": 4.36}}, {"hop": 3, "between_forms": ["F", "D"], "atoms_that_move_A": [["Ti", 3.41], ["Si", 1.36]], "Ti_at_the_top": {"height_A": 0.58, "neighbours_A": {"W": [2.33, 2.57, 2.76], "Si": [2.34, 2.66, 2.91]}, "next_atom_beyond_those_A": 2.98, "Voronoi_volume_A3": 17.1, "Bader_charge_e": 1.16}, "top_over_its_two_ends_eV": {"r²SCAN": [1.28, 2.32]}, "top_over_the_lowest_form_eV": {"r²SCAN": 4.42}}, {"hop": 4, "between_forms": ["E", "G"], "atoms_that_move_A": [["Si", 2.21]], "Si_at_the_top": {"height_A": 2.26, "neighbours_A": {"W": [2.38, 2.39, 2.41, 2.42], "Si": [2.54, 2.8]}, "next_atom_beyond_those_A": 3.29, "Voronoi_volume_A3": 16.0, "Bader_charge_e": -0.05}, "top_over_its_two_ends_eV": {"r²SCAN": [1.61, 0.27]}, "top_over_the_lowest_form_eV": {"r²SCAN": 4.46}}], "lowest_route_along_[1-10]": {"hops_in_a_repeat": 12, "repeat_A": {"[1-10]": 4.54, "[22-1]": 0.0}, "highest_hop": 1, "migration_barrier_eV": {"r²SCAN": 2.42, "PBEsol": 2.13, "RPBE": 2.11}}, "lowest_route_along_[22-1]": {"hops_in_a_repeat": 17, "repeat_A": {"[1-10]": 2.27, "[22-1]": 5.99}, "highest_hop": 4, "migration_barrier_eV": {"r²SCAN": 4.46, "PBEsol": 4.26, "RPBE": 4.05}}}], "result": {"in the perfect crystal": {"migration_barrier_eV": {"r²SCAN": 1.25, "PBEsol": 1.24, "RPBE": 1.17}}, "along [1-10]": {"migration_barrier_eV": {"r²SCAN": 2.42, "PBEsol": 2.13, "RPBE": 2.11}}, "along [22-1]": {"migration_barrier_eV": {"r²SCAN": 4.46, "PBEsol": 4.26, "RPBE": 4.05}}, "segregation_energy_eV_negative_if_bound": {"r²SCAN": -2.91, "PBEsol": -2.83, "RPBE": -2.56}, "easiest_top_over_the_lowest_state_in_the_perfect_crystal_eV": {"r²SCAN": -0.49, "PBEsol": -0.7, "RPBE": -0.45}, "easiest_direction_less_the_perfect_crystal_eV": {"r²SCAN": 1.17, "PBEsol": 0.89, "RPBE": 0.93}, "agreement": "The methods agree on the sign. In r²SCAN, PBEsol and RPBE the migration barrier is higher along the boundary. They span 0.28 eV, or 24% of the largest.", "with_the_segregation_energy_counted": {"about": "That difference plus the segregation energy is the change in the activation energy of the flux that this defect carries, while it's dilute and in equilibrium with the perfect crystal. A strongly bound one soon fills its sites, and then gains less. Another defect may carry more.", "easiest_direction_less_the_perfect_crystal_eV": {"r²SCAN": -1.74, "PBEsol": -1.94, "RPBE": -1.63}, "agreement": "The methods agree on the sign. In r²SCAN, PBEsol and RPBE that flux has a lower activation energy along the boundary. They span 0.31 eV, or 16% of the largest."}, "log10_rates": {"about": "The common logarithm of (kT/h) exp(−E/kT), per second, with that migration barrier as E. The prefactor is assumed, and entropies and correlation are left out, so it may be off by a few powers of ten. It's for a defect that is already there.", "at_100_C": {"easiest direction": {"r²SCAN": -19.8, "PBEsol": -15.9, "RPBE": -15.6, "spread": 4.2}, "perfect crystal": {"r²SCAN": -4.0, "PBEsol": -3.9, "RPBE": -2.9, "spread": 1.1}}, "at_400_C": {"easiest direction": {"r²SCAN": -5.0, "PBEsol": -2.8, "RPBE": -2.7, "spread": 2.3}, "perfect crystal": {"r²SCAN": 3.8, "PBEsol": 3.9, "RPBE": 4.4, "spread": 0.6}}}}, "structures": {"of": "Ti in place of Si, with one Si vacancy, at the boundary, relaxed in r²SCAN", "cell_A": [[6.8128, -5.9878, 0.0], [6.8128, 5.9878, 0.0], [0.0, 0.0, 24.0096]], "boundary_at_z_A": 12.0, "symbols": "W W W W W W Si Si Si Si Si Si Si Si Si Si Si Si Si Si Si Si Si Si W W W W W W W W W W W W W W W W W W W W W W W W W W W W W W W W W W W W W W W W W W Si Si Si Si Si Si Si Si Si Si Si Si Si Si Si Si Si Si Si Si Si Si Si Si Si Si Si Si Si Si Si Si Si Si Si Si Si Si Si Si Si Si Si Si Si Si Si Si Si Si Si Si Si Si Si Si Si Si Si Si Si Si Si Si Si Si Si Si Si Si Si Si Si Si Si Si Ti", "lowest_form_A": [[0.14, 4.98, 0.59], [4.12, 0.9, 22.95], [4.68, 4.98, 0.59], [8.66, 0.9, 22.95], [9.22, 4.98, 0.59], [13.2, 0.9, 22.95], [0.85, 2.56, 0.21], [2.73, 1.5, 1.09], [2.54, 4.21, 1.71], [1.9, 0.11, 22.13], [-0.33, 3.46, 22.42], [2.28, 4.47, 23.36], [5.39, 2.56, 0.21], [7.27, 1.5, 1.09], [7.08, 4.21, 1.71], [6.44, 0.11, 22.13], [4.22, 3.46, 22.42], [6.82, 4.47, 23.36], [9.93, 2.56, 0.21], [11.82, 1.5, 1.09], [11.62, 4.21, 1.71], [10.98, 0.11, 22.13], [8.76, 3.46, 22.42], [11.36, 4.47, 23.36], [0.36, 0.76, 2.12], [2.56, 2.48, 3.58], [0.28, 4.21, 5.07], [-2.02, 5.94, 6.54], [2.5, 1.68, 8.05], [0.21, 3.4, 9.51], [-2.06, 5.18, 10.94], [2.26, 0.97, 12.58], [2.04, 5.23, 14.15], [-0.24, 3.46, 15.58], [2.01, 1.76, 17.07], [4.26, 0.05, 18.53], [-0.31, 4.34, 20.03], [1.99, 2.63, 21.5], [4.9, 0.76, 2.12], [7.1, 2.48, 3.58], [4.82, 4.21, 5.07], [2.53, 5.94, 6.56], [7.04, 1.68, 8.06], [4.74, 3.41, 9.52], [2.49, 5.13, 11.02], [6.8, 0.83, 12.54], [6.58, 5.24, 14.1], [4.31, 3.44, 15.59], [6.56, 1.76, 17.04], [8.8, 0.05, 18.54], [4.24, 4.34, 20.03], [6.53, 2.63, 21.49], [9.45, 0.76, 2.12], [11.64, 2.48, 3.58], [9.36, 4.21, 5.07], [7.07, 5.94, 6.55], [11.59, 1.67, 8.03], [9.29, 3.38, 9.5], [7.03, 5.19, 11.0], [11.34, 0.96, 12.52], [11.1, 5.17, 14.08], [8.86, 3.47, 15.57], [11.1, 1.76, 17.05], [13.35, 0.05, 18.54], [8.78, 4.34, 20.03], [11.07, 2.63, 21.5], [0.27, 3.32, 2.6], [0.31, 5.91, 3.08], [2.56, 5.07, 4.11], [0.28, 1.64, 4.56], [2.53, 0.79, 5.58], [2.53, 3.37, 6.06], [0.24, 2.52, 7.06], [0.24, 5.11, 7.54], [2.49, 4.25, 8.55], [0.23, 0.81, 9.0], [0.21, 5.9, 10.1], [2.41, 2.59, 10.51], [0.13, 1.67, 11.37], [3.0, 3.4, 12.79], [-0.16, 1.71, 13.73], [1.98, 2.62, 14.69], [2.06, 0.02, 15.06], [-0.26, 0.88, 16.1], [2.04, 4.34, 16.56], [-0.27, 5.2, 17.55], [-0.27, 2.62, 18.04], [1.98, 3.47, 19.06], [1.98, 0.89, 19.55], [-0.3, 1.75, 20.52], [1.94, 5.21, 20.98], [4.81, 3.32, 2.6], [4.85, 5.9, 3.08], [7.1, 5.07, 4.11], [4.82, 1.64, 4.56], [7.08, 0.8, 5.59], [7.08, 3.37, 6.06], [4.79, 2.53, 7.07], [4.79, 5.1, 7.54], [7.04, 4.25, 8.58], [4.77, 0.83, 8.99], [4.73, 5.95, 10.04], [6.99, 2.63, 10.6], [4.7, 1.67, 11.35], [4.96, 4.42, 12.12], [4.53, 1.66, 13.7], [6.61, 2.68, 14.5], [6.58, -0.03, 15.0], [4.3, 0.89, 16.09], [6.56, 4.32, 16.52], [4.28, 5.19, 17.54], [4.28, 2.63, 18.02], [6.52, 3.47, 19.05], [6.52, 0.9, 19.53], [4.25, 1.75, 20.51], [6.48, 5.21, 20.98], [9.35, 3.32, 2.6], [9.39, 5.9, 3.08], [11.64, 5.07, 4.11], [9.36, 1.64, 4.56], [11.62, 0.79, 5.57], [11.62, 3.37, 6.05], [9.32, 2.53, 7.08], [9.32, 5.1, 7.55], [11.56, 4.27, 8.54], [9.3, 0.82, 9.0], [9.3, 5.93, 10.09], [11.62, 2.57, 10.41], [9.08, 1.62, 11.39], [10.6, 3.39, 12.32], [8.65, 4.43, 13.0], [8.9, 1.72, 13.74], [11.19, 2.64, 14.6], [11.12, -0.0, 15.02], [8.84, 0.9, 16.1], [11.11, 4.32, 16.55], [8.81, 5.19, 17.56], [8.81, 2.62, 18.03], [11.06, 3.47, 19.05], [11.07, 0.9, 19.54], [8.79, 1.75, 20.52], [11.02, 5.21, 20.98], [-0.0, 4.17, 12.54]], "top_of_the_easiest_route_A": [[0.14, 4.98, 0.59], [4.12, 0.9, 22.95], [4.68, 4.98, 0.59], [8.66, 0.9, 22.95], [9.22, 4.98, 0.59], [13.2, 0.9, 22.95], [0.85, 2.56, 0.21], [2.73, 1.5, 1.09], [2.54, 4.21, 1.71], [1.9, 0.11, 22.13], [-0.33, 3.46, 22.42], [2.28, 4.47, 23.36], [5.39, 2.56, 0.21], [7.27, 1.5, 1.09], [7.08, 4.21, 1.71], [6.44, 0.11, 22.13], [4.22, 3.46, 22.42], [6.82, 4.47, 23.36], [9.93, 2.56, 0.21], [11.82, 1.5, 1.09], [11.62, 4.21, 1.71], [10.98, 0.11, 22.13], [8.76, 3.46, 22.42], [11.36, 4.47, 23.36], [0.37, 0.75, 2.11], [2.57, 2.48, 3.57], [0.3, 4.2, 5.05], [-1.99, 5.93, 6.52], [2.53, 1.66, 8.04], [0.23, 3.39, 9.47], [-1.95, 5.18, 10.91], [2.23, 0.92, 12.58], [1.98, 5.25, 14.11], [-0.26, 3.46, 15.61], [1.99, 1.78, 17.06], [4.24, 0.06, 18.55], [-0.32, 4.34, 20.04], [1.98, 2.63, 21.5], [4.91, 0.75, 2.11], [7.11, 2.48, 3.57], [4.84, 4.2, 5.06], [2.55, 5.93, 6.54], [7.08, 1.67, 8.02], [4.78, 3.37, 9.49], [2.45, 5.16, 11.01], [6.8, 0.99, 12.51], [6.55, 5.2, 14.11], [4.29, 3.47, 15.59], [6.53, 1.77, 17.06], [8.79, 0.06, 18.54], [4.22, 4.34, 20.04], [6.52, 2.63, 21.5], [9.46, 0.75, 2.11], [11.65, 2.48, 3.57], [9.38, 4.2, 5.05], [7.09, 5.93, 6.53], [11.62, 1.64, 8.0], [9.34, 3.37, 9.46], [7.11, 5.16, 10.99], [11.33, 0.73, 12.56], [11.03, 5.24, 14.18], [8.82, 3.48, 15.61], [11.06, 1.75, 17.1], [13.32, 0.06, 18.54], [8.76, 4.34, 20.04], [11.06, 2.63, 21.51], [0.28, 3.31, 2.59], [0.32, 5.9, 3.07], [2.58, 5.07, 4.1], [0.3, 1.63, 4.55], [2.56, 0.79, 5.58], [2.56, 3.36, 6.05], [0.28, 2.52, 7.05], [0.28, 5.09, 7.52], [2.52, 4.23, 8.56], [0.27, 0.81, 8.99], [0.24, 5.94, 10.02], [2.44, 2.64, 10.6], [0.12, 1.69, 11.37], [0.19, 4.44, 12.26], [-0.14, 1.77, 13.67], [2.02, 2.69, 14.5], [2.0, 0.04, 15.07], [-0.26, 0.9, 16.1], [1.99, 4.34, 16.53], [-0.28, 5.2, 17.55], [-0.29, 2.64, 18.04], [1.96, 3.48, 19.06], [1.96, 0.91, 19.54], [-0.31, 1.75, 20.52], [1.92, 5.21, 20.98], [4.82, 3.31, 2.6], [4.86, 5.9, 3.07], [7.12, 5.07, 4.1], [4.83, 1.63, 4.55], [7.1, 0.78, 5.56], [7.1, 3.36, 6.04], [4.81, 2.52, 7.07], [4.81, 5.08, 7.54], [7.07, 4.26, 8.54], [4.79, 0.82, 8.98], [4.76, 5.86, 10.1], [7.12, 2.56, 10.42], [4.52, 1.61, 11.36], [6.0, 3.4, 12.29], [3.99, 4.3, 13.04], [4.35, 1.72, 13.73], [6.62, 2.64, 14.6], [6.52, 0.01, 15.01], [4.26, 0.91, 16.11], [6.54, 4.33, 16.56], [4.25, 5.19, 17.57], [4.25, 2.63, 18.04], [6.51, 3.47, 19.06], [6.51, 0.9, 19.54], [4.24, 1.75, 20.52], [6.47, 5.21, 20.98], [9.36, 3.31, 2.6], [9.4, 5.9, 3.08], [11.66, 5.07, 4.1], [9.38, 1.63, 4.55], [11.64, 0.77, 5.55], [11.64, 3.35, 6.03], [9.36, 2.52, 7.05], [9.35, 5.09, 7.53], [11.61, 4.27, 8.51], [9.34, 0.79, 8.99], [9.35, 5.91, 10.07], [11.59, 2.49, 10.27], [9.21, 1.69, 11.4], [8.87, 4.45, 12.9], [8.93, 1.78, 13.7], [11.11, 2.59, 14.82], [11.11, -0.0, 15.07], [8.79, 0.9, 16.1], [11.09, 4.37, 16.58], [8.79, 5.21, 17.57], [8.78, 2.63, 18.05], [11.05, 3.47, 19.08], [11.05, 0.89, 19.57], [8.77, 1.75, 20.52], [11.01, 5.21, 20.98], [-2.33, 3.23, 12.52]]}, "run_times": ["search for forms and paths on the learned potential PET-MAD (143 atoms): 3,558 s on 16 vCPUs (AMD EPYC).", "r²SCAN relaxations of forms, paths and saddles in the DFT code, 17 runs (143 atoms): 9 to 218 s each on one H100.", "force constants on the learned potential PET-MAD, from which DFT's optimiser starts, 10 runs (143 atoms): 39 to 367 s each on 8 vCPUs (AMD EPYC, Intel Xeon).", "search for forms and paths on the learned potential PET-MAD, 15 runs (80 to 143 atoms): 2 to 885 s each on 8 vCPUs (AMD EPYC, Intel Xeon).", "r²SCAN single point, with a search for lower electronic states, in the DFT code, 14 runs (143 to 432 atoms): 23 to 82 s each on one H100.", "PBEsol stresses of the perfect crystal, for its lattice, in the DFT code (3 atoms): 22 s on 16 vCPUs (AMD EPYC).", "PBEsol single point, with a search for lower electronic states, in the DFT code, 6 runs (143 to 432 atoms): 17 to 29 s each on one H100.", "RPBE stresses of the perfect crystal, for its lattice, in the DFT code (3 atoms): 25 s on 16 vCPUs (AMD EPYC).", "RPBE single point, with a search for lower electronic states, in the DFT code, 7 runs (143 to 432 atoms): 17 to 31 s each on one H100.", "PBEsol single point, with a search for lower electronic states, in the DFT code (144 atoms): 18 s on one H200.", "r²SCAN relaxations of forms, paths and saddles in the DFT code, 3 runs (80 atoms): 167 to 348 s each on 8 vCPUs (AMD EPYC, AMD EPYC 9755).", "r²SCAN single point, with a search for lower electronic states, in the DFT code, 6 runs (80 to 81 atoms): 243 to 375 s each on 8 vCPUs (AMD EPYC, AMD EPYC 9755, Intel Xeon).", "PBEsol single point, with a search for lower electronic states, in the DFT code, 4 runs (80 to 81 atoms): 87 to 138 s each on 8 vCPUs (AMD EPYC, AMD EPYC 9755).", "RPBE single point, with a search for lower electronic states, in the DFT code, 4 runs (80 to 81 atoms): 95 to 172 s each on 8 vCPUs (AMD EPYC, AMD EPYC 9755, Intel Xeon 6975P-C).", "r²SCAN relaxation (80 atoms): 107 s on 8 vCPUs (Intel Xeon).", "r²SCAN relaxation (431 atoms): 18 s on one H100."]}